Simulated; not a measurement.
{"formula": "V3PdPt12", "space_group": "P4/mmm", "property": "Bader charges", "method": {"name": "r²SCAN, with Bader's analysis of the density", "program": "our DFT code", "known_error": "In our tests on over 100 crystals, our DFT code's and VASP's mean charges of an element differed by 0.01 e in the median, and by about 0.3 e at most, in perchlorates, where our DFT code's match a calculation with all the electrons."}, "notes": ["Sites are numbered by element in the order of the structure's list, and are given only where an element's atoms differ by 0.05 e or more.", "A Bader charge is not an oxidation state: in a salt it's usually smaller, and in an alloy it also counts how the atoms share the space.", "Our own script averages the atoms' charges, and gives any maximum of the density on a bond between two like atoms of a non-metal or metalloid to those atoms.", "Electrons between the atoms, as in an electride, count as an atom's unless the density has a maximum there.", "The values leave out spin–orbit coupling.", "The remaining notes are on the crystal's structure and ground state.", "r²SCAN can give a metal moments that are too large, or that the real one lacks, and can choose the wrong order."], "caution": "The crystal's structure or ground state is in some doubt; see the notes after the results.", "values": {"mean_charges_e": {"V": 1.42, "Pd": 0.12, "Pt": -0.37}, "charges_of_unlike_sites_e": {"Pt1": -0.46, "Pt2": -0.13, "Pt3": -0.42, "Pt4": -0.45, "Pt5": -0.29}, "mean_basin_volumes_Å3": {"V": 9.0, "Pd": 13.9, "Pt": 16.4}}, "structure": {"cell": {"a": 3.893, "c": 15.691}, "sites": [["V", "1a", 0, 0, 0], ["V", "2g", 0, 0, 0.2535], ["Pd", "1b", 0, 0, 0.5], ["Pt", "1c", 0.5, 0.5, 0], ["Pt", "1d", 0.5, 0.5, 0.5], ["Pt", "2h", 0.5, 0.5, 0.2468], ["Pt", "4i", 0, 0.5, 0.1238], ["Pt", "4i", 0, 0.5, 0.3692]], "relaxed_in": "r²SCAN", "starting_structure": "a guess, made by putting other elements into another crystal's structure, and relaxing or resizing it with learned potentials"}, "ground_state": {"method": "r²SCAN", "program": "our DFT code", "energy_above_hull_meV_per_atom": 3, "magnetic_order": "antiferromagnetic", "kind_of_order_is_decided_in_this_method": false}, "notes_on_the_results": {"notes": ["The remaining notes are on the crystal's structure and ground state.", "The magnetic order is undecided, since the lowest states are too close to rank with confidence."]}, "run_times": {"this_property": ["Our DFT code, r²SCAN single point with Bader charges (32 atoms, 576 k-points, spin-polarised): 6.4 min on 16 vCPUs (AMD EPYC)."]}}